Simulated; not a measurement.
{"series": "Adsorption of CF2 on F-ended (0001) faces of semiconductors", "what_changes": "the compound", "about": "These values are gathered from the members' own records, and the series may have further members that aren't given here. A pair of members is compared in the methods that have both. The methods disagree on it if two put it in opposite orders, each by more than any stated margin, and it's otherwise too close to tell if one is within that margin. Signs are counted likewise. A percentage is null where the mean size is within the margin. Agreement between methods doesn't show that they're right.", "quantities": [{"quantity": "adsorption energy, in eV", "methods_and_checks": ["Plane-wave PAW DFT, with one adsorbate in a periodic slab's cell. A learned potential proposed the poses, r²SCAN+rVV10 relaxed the best, and the other functionals took its lowest structure, which they relaxed again on metals and left as it was elsewhere, so another form may be lower in them. Each value is for the lowest structure found in which the adsorbate stays whole, counted from the clean slab and the free adsorbate, and is negative for binding. A member that reacted in every start, or in effect in its lowest structure, is missing. Reactions weren't searched for and no barrier was calculated, so a member with no remark on a lower product may be only metastable too. Members can also differ in their cell, as each one's coverage shows, and unlike surfaces in their slab's thickness and in how fully they're ended."], "members": [{"member": "AlN(0001), with three F for every four top Al atoms", "note": "1.0 per nm²; C bonded to the surface's Al at 2.14 Å, with 3 Al–F bonds of the slab opened; the search also met a lower product of a reaction, at -4.98 eV in r²SCAN+rVV10; its class is unchecked against measurements", "r²SCAN+rVV10": -1.78, "rev-vdW-DF2": -1.45, "RPBE-D3": -1.39, "HSE06-D3": -1.66, "ωB97M-V": -1.54}, {"member": "GaN(0001), with three F for every four top Ga atoms", "note": "1.0 per nm²; C bonded to the surface's N at 1.38 Å, with 1 Ga–N bond of the slab opened, reaching below the outermost atoms; its class is unchecked against measurements", "r²SCAN+rVV10": -2.28, "rev-vdW-DF2": -1.65, "RPBE-D3": -1.07, "HSE06-D3": -1.88, "ωB97M-V": -2.0}, {"member": "fluorinated wurtzite ZnO(0001), with 5.6 bridging F per nm²", "note": "0.9 per nm²; C bonded to the surface's O at 1.35 Å, with 1 Zn–O and 2 Zn–F bonds of the slab opened, reaching below the outermost atoms; its class is unchecked against measurements", "r²SCAN+rVV10": -2.31, "rev-vdW-DF2": -1.82, "RPBE-D3": -1.25, "HSE06-D3": -2.07, "ωB97M-V": -1.95}], "agreement": {"margin": 0.05, "all methods": {"on_each_member's_sign": {"agree": 3, "disagree": 0}, "on_each_pair's_order": {"agree": 0, "disagree": 2, "too_close_to_tell": 1}}, "rev-vdW-DF2 against r²SCAN+rVV10": {"on_each_member's_sign": {"agree": 3, "disagree": 0}, "on_each_pair's_order": {"agree": 2, "disagree": 0, "too_close_to_tell": 1}, "mean_difference": 0.483, "mean_absolute_difference_as_percent_of_the_mean_size": 22.8, "mean_absolute_difference_in_changes_between_members_as_percent_of_their_mean_size": 56.6}, "RPBE-D3 against r²SCAN+rVV10": {"on_each_member's_sign": {"agree": 3, "disagree": 0}, "on_each_pair's_order": {"agree": 0, "disagree": 2, "too_close_to_tell": 1}, "mean_difference": 0.887, "mean_absolute_difference_as_percent_of_the_mean_size": 41.8, "mean_absolute_difference_in_changes_between_members_as_percent_of_their_mean_size": 154.7}, "HSE06-D3 against r²SCAN+rVV10": {"on_each_member's_sign": {"agree": 3, "disagree": 0}, "on_each_pair's_order": {"agree": 2, "disagree": 0, "too_close_to_tell": 1}, "mean_difference": 0.253, "mean_absolute_difference_as_percent_of_the_mean_size": 11.9, "mean_absolute_difference_in_changes_between_members_as_percent_of_their_mean_size": 52.8}, "ωB97M-V against r²SCAN+rVV10": {"on_each_member's_sign": {"agree": 3, "disagree": 0}, "on_each_pair's_order": {"agree": 2, "disagree": 0, "too_close_to_tell": 1}, "mean_difference": 0.293, "mean_absolute_difference_as_percent_of_the_mean_size": 13.8, "mean_absolute_difference_in_changes_between_members_as_percent_of_their_mean_size": 22.6}}}]}